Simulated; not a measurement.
{"film": "amorphous In–Ga–Zn oxide (In:Ga:Zn = 3:2:1)", "defect": "one Cl in place of an O", "series": "Cl atoms in place of O in amorphous In–Ga–Zn oxide (In:Ga:Zn = 3:2:1), from site to site", "method": "Plane-wave PAW DFT in our DFT code, at the one k-point (¼, ¼, ¼) and at the film's own fixed lattice. r²SCAN found the structures, with the middle of a smooth cutoff at 330 eV in the searches and then at 540 eV. HSE06, DD-PBE0 and HISS are single points at those structures, at 510 eV. DD-PBE0 has 1/ε∞ = 0.267 of exact exchange, by the film's calculated ε∞, and HISS is a double range-separated hybrid. An even number of electrons was relaxed without spin, and then tested for a lower magnetic state in r²SCAN, but not in the hybrids. \"HSE06, relaxed\" is no single point, but has each structure converged again in HSE06. At each charge DFT relaxed starting structures about the site. Where a first round of those gave a form of the wanted sort, with an even number of electrons, a learned potential proposed more. The lowest form of that sort was taken, which needn't be the lowest in the cell. Where hops were searched, it then settled, step by step, into any lower minimum that it reaches with its charge kept, either over less than 0.2 eV or, if that minimum is no hop away, by a way no higher than its lowest hop. The film wasn't annealed about it. At +1 it's the ion Cl⁻ at the chosen O's site, or within 2.5 Å of it. At −1, r²SCAN searched for a form that traps two further electrons on metals, of which one lies within 4.2 Å of that site or of the ion. Where there is none, or the level (+1/−1) lies over the conduction edge, it's a shallow donor as far as this search shows, and any such trap is at most metastable. Its starts had the ion at or beside its site, so that form and level are for an ion that has had no time to diffuse away. Parting into a neutral vacancy and a distant ion is often lower, and is estimated apart, where both were calculated. That adds the vacancy's formation energy to that of the added ion that is its cell's lowest in r²SCAN, with no interaction or barrier. Charge 0 wasn't searched, since all three traps of one electron that we tested gave it to the band in a larger cell. A hop moves the defect by over 1.5 Å, or changes which anions are bonded to each other. It keeps its charge all the way, and in r²SCAN has a barrier back of at least 0.15 eV. Ways on which the charge leaves for a band weren't aimed at, and don't count. A move of under 2.5 Å counts only if the ion both loses a metal and gains one. Changing places with an O was hardly searched. A hop may only cross the void that it's in, and leaving that can take several times as much, so the lowest doesn't show how mobile it is. Its hops were aimed at places between the film's atoms. Most leave its own site vacant, though an O may move in. Those by way of a second vacancy, which may be far lower, weren't searched. A hop's barrier is r²SCAN's highest saddle over the start, with no zero-point energy or correction for images. Where it has several, those within 0.1 eV of that one were tested too, and some lower ones, as where its prefactor is large. Its rate adds the waiting time over any of them that lengthens the wait by a quarter or more in some method. An untested one may still be the slowest. A rate is along that one way, and counts no time in any minimum but the start. A hop's end may fall further. A single hop may be undone, so these aren't the activation energies of diffusion. Climbing-image nudged elastic bands (NEBs) ran towards the likeliest neighbouring minima. A saddle was sought at each hump, and any that converged was relaxed down both sides, until saddles, or NEBs with no hump, joined the two ends, or a few rounds had run. The lowest hops found are given, with each sort of end in turn. Rates are from harmonic transition-state theory with quantum modes and no thermal expansion, times Skodje and Truhlar's tunnelling factor for a parabolic barrier. A prefactor is one saddle's rate divided by exp(−barrier/kT), so it includes the zero-point energy, which the barrier leaves out. Every method's rate has r²SCAN's prefactor, in which any other mode within 15 cm⁻¹ of zero counts as 15. The modes are the whole cell's, at the lower cutoff. Structures and charges are r²SCAN's. A way that was still unjoined after a few rounds of NEBs was dropped, unless those put it under every joined hop, in which case more were run. In, Ga and Zn count as bonded to O, F or N within 2.65, 2.35 and 2.5 Å, and to Cl within 0.35 more. Two anions are bonded within 2.1 Å, or 2.3 with Cl. A metal's count of O leaves out an added O₂. Its bond to O is broken or made if it passes that length by 0.15 Å on both sides.", "film's_making": "The film is modelled by 8 cubic, periodic and stoichiometric cells of 174 atoms, with no surface and no hydrogen of their own. A learned potential cooled each from a melt, at 10 K/ps from 1,900 to 700 K, at no pressure. r²SCAN relaxed the cells to zero pressure, though a cube keeps a shear stress of about 1 GPa, and aged them: it put a vacancy (neutral, and +2) or a proton at each O, or a hydride beside each metal atom, relaxed, undid that and relaxed again, and kept any form that was over 0.04 eV lower with no O–O or metal–metal bond. A wider search can still find lower ones. A sputtered or ALD film isn't made so, and its structure may differ.", "known_errors": "At 14 sites of seven such defects in two compositions, r²SCAN's search was repeated with about twice the starts and paths. Two, of F and Cl in an O's place, found lower starts and hadn't ended. Of the others' 14 lowest barriers, eight stayed within 0.05 eV, and six fell, by 3 to 23%, so a lower hop is often missed. Converged again in cells four times as large, in r²SCAN at the lower cutoff, 13 barriers moved by 0.06 eV (root mean square; 4% of their mean), and one of them by about 20%. Another, which moves 26 atoms, didn't converge there. At the same structures, 94 r²SCAN barriers, none of them O₂'s, differed in VASP by 0.05 eV (root mean square; 4% of their mean), and the oxide ion's by 9%. Against the RPA at the same structures, 131 barriers of F, Cl, N₂ and the oxide ion differed by 8% in r²SCAN, 4% in HSE06, 5% in DD-PBE0 and 14% in HISS (root mean squares, over their mean of 1.3 eV). These defects' prefactors weren't tested, and nor was the harmonic approximation.", "lab_check": "We know of no measured barrier or rate that is surely this defect's, so these values are unchecked.", "cell": {"atoms": "In36 Ga24 Zn12 O102", "side_Å": 13.07, "film's_density_g/cm³": 6.15}, "site": "cell 7, site 80 (In2Ga2), an O that was chosen at random, apart from its cell's others", "charges": [{"charge": "+1", "start": {"it_is": "a chloride ion", "its_anions": [{"atom": "Cl", "its_metals_(and_how_many_O_each_has)": "Ga at 2.29 Å (3 O), Ga at 2.41 Å (3 O), In at 2.93 Å (5 O)", "Bader_charge_e": -0.63}]}, "search": "54 relaxations at neighbouring places, 42 NEBs and 30 saddles, some of which may be the same", "hops": [{"hop": "Cl moves to another place", "its_move_Å": 2.15, "its_metals": {"kept": "Ga", "lost": "InGa", "gained": "In"}, "from_its_site_at_the_start_and_the_end_Å": [0.6, 2.2], "an_O_ends_within_1_Å_of_where_it_was": false, "saddles_on_the_way": 1, "film's_change": {"furthest_move": "Cl by 2.15 Å", "move_over_0.5_Å": "1 Cl, 4 O, 2 Ga and 1 In", "bonds_broken": "3 In–O, 2 Ga–O and 1 Zn–O", "bonds_made": "4 In–O and 2 Ga–O"}, "saddle": {"its_unstable_mode_moves_most": "Cl", "its_anions": [{"atom": "Cl", "its_metals_(and_how_many_O_each_has)": "Ga at 2.20 Å (3 O)", "Bader_charge_e": -0.66}], "atoms_within_3.5_Å_of_the_moving_Cl_xyz": "Cl 0.00 0.00 0.00; Ga 0.58 1.99 -0.75; O -0.50 -2.55 0.66; Ga 0.90 -2.63 -0.48; O 1.09 2.82 0.76; O 1.53 1.62 -2.25; In -0.32 2.22 2.26; O -3.16 -0.38 0.36; In 0.27 -2.02 2.54; O -1.73 0.81 2.78; O -0.78 2.78 -1.76; O 2.68 -2.11 -0.34; O -1.83 2.81 0.86", "imaginary_wavenumber_cm⁻¹": 30}, "end": {"it_is": "a chloride ion", "its_anions": [{"atom": "Cl", "its_metals_(and_how_many_O_each_has)": "Ga at 2.25 Å (3 O), In at 2.92 Å (5 O)", "Bader_charge_e": -0.67}]}, "end_over_the_start_eV": {"r²SCAN": 0.54, "HSE06": 0.58, "DD-PBE0": 0.58, "HISS": 0.59, "HSE06, relaxed": 0.57}, "barrier_eV": {"r²SCAN": 0.73, "HSE06": 0.77, "DD-PBE0": 0.76, "HISS": 0.8, "HSE06, relaxed": 0.76}, "barrier's_range_across_methods": {"eV": 0.07, "percent_of_their_mean": 9}, "zero-point_change_eV": 0.02, "rates": {"100 °C": {"prefactor_THz": 3.9, "log10_of_the_rate_per_second": {"r²SCAN": 2.8, "HSE06": 2.2, "DD-PBE0": 2.3, "HISS": 1.8, "HSE06, relaxed": 2.3}, "range_in_decades": 0.9}, "250 °C": {"prefactor_THz": 4.4, "log10_of_the_rate_per_second": {"r²SCAN": 5.6, "HSE06": 5.3, "DD-PBE0": 5.3, "HISS": 5.0, "HSE06, relaxed": 5.3}, "range_in_decades": 0.7}, "400 °C": {"prefactor_THz": 4.6, "log10_of_the_rate_per_second": {"r²SCAN": 7.2, "HSE06": 6.9, "DD-PBE0": 6.9, "HISS": 6.7, "HSE06, relaxed": 7.0}, "range_in_decades": 0.5}}}], "barriers_of_the_other_hops_that_were_found,_in_r²SCAN_at_the_lower_cutoff_eV": [1.18, 1.98, 2.83, 3.27, 3.79], "notes": ["While its hops were searched, it settled 0.72 eV under the first search's lowest form, in r²SCAN, and they start from there.", "r²SCAN's search also met a minimum 1.00 eV under the start, with the defect 3.4 Å away and 9 of the atoms moved by over 0.5 Å."]}], "note_on_the_runs": "A run of rough relaxations has up to four, with the time of all and the steps of the longest.", "run_times": ["rough r²SCAN relaxations of a search, in our DFT code, 15 runs (174 atoms): 448 to 1,850 s each on 4 vCPUs (AMD EPYC, AMD EPYC 9755, Intel Xeon).", "rough r²SCAN bands, with their saddles and descents, in our DFT code, 42 runs (174 atoms): 193 to 4,176 s each on 4 vCPUs (AMD EPYC, AMD EPYC 9755, Intel Xeon).", "r²SCAN saddle search and single point, in our DFT code (174 atoms): 459 s on 8 vCPUs (AMD EPYC 9755).", "single points in HSE06, DD-PBE0, HISS, with the search for lower states, in our DFT code, 2 runs (174 atoms): 41 s each on one H100.", "HSE06 saddle search and single point, in our DFT code (174 atoms): 41 s on one H100.", "r²SCAN relaxation and single point, in our DFT code (174 atoms): 286 s on 8 vCPUs (Intel Xeon).", "HSE06 relaxation and single point, in our DFT code (174 atoms): 35 s on one H100.", "the whole cell's rough r²SCAN force constants, by finite differences, in our DFT code, 2 runs (174 atoms): 214 to 278 s each on one H100."]}